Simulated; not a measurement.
{"material": "Cmcm LaRh(010) on Pa-3 PtP₂(100)", "family": "metals on semiconductors and insulators", "design": {"substrate": "PtP2", "film": "LaRh", "fit": 1}, "method": "One abrupt interface between two stoichiometric slabs in vacuum, at 0 K, with the film strained to the substrate. Each crystal was relaxed beforehand in r²SCAN+rVV10 in VASP. The learned potential PET-MAD ranked its faces and endings, and with D3 chose the arrangement, and but for a ferromagnet set the film's thinning and inner displacements and each slab's far face, which DFT holds as they are. r²SCAN+rVV10 in our DFT code (PAW, 480 eV, dipole correction) relaxed up to 6 Å on each side of the interface, and the same atoms of each slab alone, for up to three pairs of endings. The values are those of the pair with the highest work of separation less what its two cuts cost in the potential. Band edges are those of the unstrained bulk crystals in HSE06, plus any spin–orbit shift from r²SCAN in VASP, lined up by the atoms' potentials in each slab's middle, and followed to the interface along any field there.", "check_against_measurements": {"summary": "The barriers were compared with published measurements on 249 pairs, whatever face was measured and with a pair's two barriers related by its measured gap, and were 0.45 eV off for electrons and 0.53 for holes (root mean square), with the largest misses on wide gaps. Their differences between two substrates under one metal beat predicting none, though for electrons only narrowly without the gaps of over 5 eV, but those between two metals on one substrate didn't: they were 0.44 eV off against 0.38, though 70% of those measured at 0.2 eV or more had the right sign. The works were compared with those of 62 pairs, mostly from liquid drops on ceramics or glass and then raised by 28% (the median by which the solid metals' calculated surface energies exceed their liquids' measured surface tensions), and were 0.76 J/m² too high on average, most of all on nitrides, SiC and diamond, and their differences were worse than predicting none (1.04 against 0.54 J/m²). The dipole is unchecked. Where two metals' barriers were calculated to differ by 0.65 eV or more, the measured difference was typically a third of that, so a ranking of metals is the calculation's, and may not hold in real contacts. The 25 electron barriers that were calculated at 0.6 eV or less, with 1.5 eV or more for holes, were 0.5 eV too low on average. About a fifth of the library was added after this comparison: most of its magnets, ordered alloys and semimetals, every crystal of over 24 atoms, and those with Pr, Nd or a noble gas. Eleven electron barriers with those metals, seven of them Cr's, were then 0.77 eV off, or 0.43 without Cr on BN, which was 2.2 eV too low. Three more were stopped unfinished.", "properties": {"electron barrier": {"bar": "missed, with an error in a change of substrate of 0.63 eV, against a bar of 0.40 and 1.31 for predicting no change", "least_change_taken_as_resolved": "0.65 eV"}, "hole barrier": {"bar": "missed, with an error in a change of substrate of 0.80 eV, against a bar of 0.40 and 1.71 for predicting no change", "least_change_taken_as_resolved": "0.8 eV"}}, "failed": {"a barrier's change between two metals on one substrate": "an error of 0.44 eV, against a bar of 0.40 and 0.38 for predicting no change", "work of separation": "an error in a change of 1.04 J/m², against a bar of 0.45 and 0.54 for predicting no change"}}, "known_limit": "Against measurements of liquid metals on crystals with a gap, this method's works of separation did worse than predicting no change. They are those of ideal, clean faces, and can be many times the measured ones, above all on diamond, SiC and nitrides.", "warnings": ["Nothing tests whether the two crystals would react, or whether this interface could be grown. Other faces, endings or oxygen contents can give very different values."], "caution": "Some of these results are doubtful; see the notes after them.", "substrate": {"formula": "PtP2", "space_group": "Pa-3", "lattice_lengths_A": [5.713, 5.713, 5.713], "face": "(100)", "cells_in_the_ending": 1, "outer_planes_before_relaxing": "P₂, Pt₂ at 0.6 Å, P₂ at 1.3 Å, P₂ at 2.9 Å", "hse06_gap_eV": 1.76, "spin_orbit_coupling_included": true, "bare_ionisation_energy_eV": 6.14, "bare_electron_affinity_eV": 4.38}, "film": {"formula": "LaRh", "space_group": "Cmcm", "lattice_lengths_A": [3.966, 11.513, 4.098], "face": "(010)", "cells_in_the_ending": 1, "outer_planes_before_relaxing": "La, Rh at 0.6 Å, Rh at 2.6 Å", "bare_work_function_eV": 2.84}, "fit": "2 cells of LaRh(010) on 1 of PtP₂(100), with [101] along [010], in 32.6 Å² and 64 atoms; the film is strained by +1.9% and −1.4% in the plane and −0.1% along its normal", "values": {"electron_barrier_eV": 1.14, "hole_barrier_eV": 0.62, "work_of_separation_J_per_m2": 2.78, "shortest_distance_across_A": 2.38, "interface_dipole_eV": -2.68}, "standard_errors": {}, "definitions": {"electron_barrier_eV": "The substrate's conduction edge less the Fermi level.", "hole_barrier_eV": "The Fermi level less the substrate's valence edge.", "work_of_separation_J_per_m2": "The energy to part the interface into two relaxed slabs, with the film still strained.", "shortest_distance_across_A": "The shortest distance between an atom of the substrate and one of the film.", "interface_dipole_eV": "How far joining raises the film's levels against the substrate's, from where a common vacuum level puts them."}, "search": ["the learned potential PET-MAD, with D3's dispersion, relaxed 32 placings, and has a work of separation of 3.29 J/m² for this one", "PtP₂ ends, before relaxing and in one cell of its face, in P₂, Pt₂ at 0.6 Å, P₂ at 1.3 Å, P₂ at 2.9 Å", "LaRh ends, before relaxing and in one cell of its face, in La, Rh at 0.6 Å, Rh at 2.6 Å"], "other_endings": [], "bonding": "shortest distance across 2.38 Å (Rh–P, the film's atom first); contacts within 1.17 times their covalent radii and 0.7 Å of both atoms' shortest: Rh–P 6.1 per nm² at 2.38–2.39 Å, La–Pt 6.1 per nm² at 2.88 Å", "structure": {"cell_A": [[5.713, 0.0, 0.0], [0.0, 5.713, 0.0], [0.0, 0.0, 46.08]], "symbols": "P P Pt Pt P P P P Pt Pt P P P P Pt Pt P P P P Pt Pt P P P P Pt Pt P P P P Pt Pt P P P P Pt Pt P P P P Pt Pt P P La Rh Rh La La Rh Rh La La Rh Rh La La Rh Rh La", "substrate_atoms": 48, "positions_from_the_learned_potential_A": [[3.55, 3.59, 7.11], [5.02, 0.73, 7.11], [5.67, 2.86, 7.79], [2.9, 0.0, 7.79], [2.22, 2.24, 8.21], [0.63, 5.1, 8.21], [3.49, 5.07, 9.94], [5.08, 2.22, 9.93], [0.0, 5.71, 10.55], [2.85, 2.85, 10.55], [2.22, 0.64, 11.16], [0.64, 3.49, 11.15], [3.48, 3.48, 12.76], [5.08, 0.63, 12.76], [0.0, 2.86, 13.39], [2.86, 0.0, 13.39], [2.23, 2.23, 14.02], [0.63, 5.08, 14.02], [3.48, 5.08, 15.62], [5.08, 2.23, 15.62], [0.0, 0.0, 16.24], [2.86, 2.86, 16.24], [2.23, 0.63, 16.87], [0.63, 3.48, 16.87], [3.48, 3.48, 18.47], [5.08, 0.63, 18.47], [0.0, 2.86, 19.1], [2.86, 0.0, 19.1], [2.23, 2.23, 19.73], [0.63, 5.08, 19.73], [3.48, 5.08, 21.33], [5.08, 2.23, 21.33], [0.0, 0.0, 21.96], [2.86, 2.86, 21.96], [2.23, 0.63, 22.58], [0.63, 3.48, 22.58], [3.48, 3.49, 24.19], [5.09, 0.63, 24.19], [5.71, 2.86, 24.81], [2.86, 0.0, 24.8], [2.21, 2.21, 25.4], [0.65, 5.07, 25.39], [3.5, 5.13, 27.13], [5.06, 2.28, 27.13], [0.03, 0.05, 27.56], [2.82, 2.9, 27.57], [2.26, 0.76, 28.41], [0.59, 3.62, 28.41], [0.04, 3.61, 38.97], [0.04, 0.76, 38.39], [1.48, 5.05, 36.38], [1.47, 2.19, 35.85], [1.46, 5.05, 33.38], [1.48, 2.2, 32.85], [0.14, 3.59, 30.76], [5.53, 0.81, 30.33], [2.89, 0.75, 38.97], [2.9, 3.61, 38.39], [4.34, 2.19, 36.38], [4.33, 5.04, 35.85], [4.32, 2.18, 33.44], [4.34, 5.03, 32.81], [2.71, 0.73, 30.76], [3.03, 3.65, 30.33]], "relaxed_positions_A": [[3.55, 3.59, 7.11], [5.02, 0.73, 7.11], [5.67, 2.86, 7.79], [2.9, 0.0, 7.79], [2.22, 2.24, 8.21], [0.63, 5.1, 8.21], [3.49, 5.07, 9.94], [5.08, 2.22, 9.93], [0.0, 5.71, 10.55], [2.85, 2.85, 10.55], [2.22, 0.64, 11.16], [0.64, 3.49, 11.15], [3.48, 3.48, 12.76], [5.08, 0.63, 12.76], [0.0, 2.86, 13.39], [2.86, 0.0, 13.39], [2.23, 2.23, 14.02], [0.63, 5.08, 14.02], [3.48, 5.08, 15.62], [5.08, 2.23, 15.62], [0.0, 0.0, 16.24], [2.86, 2.86, 16.24], [2.23, 0.63, 16.87], [0.63, 3.48, 16.87], [3.48, 3.48, 18.47], [5.08, 0.63, 18.47], [0.0, 2.86, 19.1], [2.86, 0.0, 19.1], [2.23, 2.23, 19.73], [0.63, 5.08, 19.73], [3.48, 5.08, 21.33], [5.08, 2.23, 21.33], [0.0, 0.0, 21.96], [2.86, 2.86, 21.96], [2.23, 0.63, 22.58], [0.63, 3.48, 22.58], [3.48, 3.5, 24.19], [5.09, 0.64, 24.19], [5.71, 2.87, 24.81], [2.85, 0.02, 24.81], [2.21, 2.22, 25.41], [0.65, 5.08, 25.41], [3.5, 5.17, 27.13], [5.08, 2.32, 27.14], [0.03, 0.1, 27.61], [2.84, 2.96, 27.61], [2.27, 0.78, 28.41], [0.6, 3.64, 28.4], [0.03, 3.55, 39.15], [0.04, 0.7, 38.57], [1.48, 4.99, 36.56], [1.47, 2.13, 36.03], [1.46, 4.99, 33.48], [1.48, 2.15, 32.86], [0.14, 3.51, 30.74], [5.53, 0.71, 30.41], [2.89, 0.69, 39.15], [2.89, 3.56, 38.57], [4.33, 2.14, 36.56], [4.32, 4.99, 36.03], [4.32, 2.12, 33.56], [4.32, 4.99, 32.87], [2.71, 0.66, 30.74], [3.06, 3.57, 30.42]], "largest_force_eV_per_A": 0.02}, "notes_on_the_results": {"warnings": ["Alone, the slab of PtP₂ has states deep in its gap, as a face that isn't fully reconstructed does. Its bare levels, the dipole and the work may therefore be far from a real surface's."]}, "run_times": ["structure search with the learned potential PET-MAD and D3 (64 atoms): 173 s on 16 vCPUs (AMD EPYC).", "r²SCAN+rVV10 potentials and edges of a bulk crystal in our DFT code (12 atoms): 4 s on 16 vCPUs (AMD EPYC).", "HSE06 band edges of a bulk crystal in our DFT code (12 atoms): 7 s on 16 vCPUs (AMD EPYC).", "r²SCAN+rVV10 relaxation of a slab in our DFT code, 3 runs (16 to 64 atoms): 44 to 143 s each on 16 vCPUs (AMD EPYC, Intel Xeon).", "r²SCAN+rVV10 single point of a slab in our DFT code, 3 runs (16 to 64 atoms): 10 to 84 s each on 16 vCPUs (AMD EPYC)."]}